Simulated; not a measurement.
{"material": "I-42m Cu₂HgGeS₄(001) on I4/mmm SnF₄(001)", "family": "junctions of semiconductors and insulators", "design": {"substrate": "SnF4", "film": "Cu2HgGeS4", "fit": 1}, "method": "One abrupt interface between two stoichiometric slabs in vacuum, at 0 K, with the film strained to the substrate. Indices are on the axes of each space group's standard setting. Each crystal was relaxed beforehand in r²SCAN+rVV10 in VASP. The learned potential PET-MAD ranked its faces and endings, and with D3 chose the arrangement, and but for magnetic metals and some other magnets set the film's thinning and inner displacements and each slab's far face, which DFT holds as they are. r²SCAN+rVV10 in our DFT code (PAW, 480 eV, dipole correction) relaxed up to 6 Å on each side of the interface, and the same atoms of each slab alone, for up to three pairs of endings. The values are those of the pair with the highest work of separation less the cost of its two cuts, which is the potential's less what the bare slabs gain in DFT. Band edges are those of the unstrained bulk crystals in HSE06, plus any spin–orbit shift from r²SCAN in VASP, lined up by the atoms' potentials in each slab's middle, and followed to the interface along any field there.", "check_against_measurements": {"summary": "The valence offsets were compared with published measurements on 103 pairs, whatever face was measured, and the conduction offsets on 40, many of them derived from measured gaps. They were 0.91 and 0.93 eV off (root mean square). Half of the valence offsets were within 0.38 eV, but 19 missed by over 1 eV, and the worst by 3.9 eV. Sorted afterwards, those with a face that is said to be made neutral by a partly filled plane, or with a warning of a field, did no better than predicting no change, and those with a gap of over 6 eV were about 1.2 eV off. The work and the dipole are unchecked. About a fifth of the library was added after this comparison: most of its magnets, ordered alloys and semimetals, every crystal of over 24 atoms, and those with Pr, Nd or a noble gas.", "properties": {"valence offset": {"bar": "missed, with a mean error in a change of 0.92 eV, against a bar of 0.35 and 1.76 for predicting no change", "least_change_taken_as_resolved": "0.95 eV"}, "conduction offset": {"bar": "missed, with a mean error in a change of 0.70 eV, against a bar of 0.35 and 1.42 for predicting no change", "least_change_taken_as_resolved": "0.95 eV"}}}, "warnings": ["Spin–orbit coupling may close or invert Cu₂HgGeS₄'s gap, which these edges don't allow for, so they may be out by a few tenths of an eV.", "Nothing tests how far the two crystals would react in time, or whether this interface could be grown. Other faces, endings or oxygen contents can give very different values."], "caution": "Some of these results are doubtful; see the notes after them.", "substrate": {"formula": "SnF4", "space_group": "I4/mmm", "lattice_lengths_A": [4.065, 4.065, 7.606], "face": "(001)", "cells_in_the_ending": 1, "outer_planes_before_relaxing": "F, SnF₂ at 1.9 Å", "on_the_relaxed_bare_face": "each element's outermost atom lies at a depth of 0.0 Å for F and 1.9 Å for Sn", "hse06_gap_eV": 5.54, "r2scan_rvv10_gap_without_spin_orbit_coupling_eV": 4.07, "spin_orbit_coupling_included": true, "bare_ionisation_energy_eV": 12.5, "bare_electron_affinity_eV": 6.96}, "film": {"formula": "Cu2HgGeS4", "space_group": "I-42m", "lattice_lengths_A": [5.491, 5.491, 10.44], "face": "(001)", "cells_in_the_ending": 1, "outer_planes_before_relaxing": "Cu, S₂ at 1.2 Å, HgGe at 2.6 Å (the cut goes through a plane of Cu₂, and leaves it partly filled, with Cu)", "on_the_relaxed_bare_face": "each element's outermost atom lies at a depth of 0.0 Å for Cu, 0.1 Å for S, 1.4 Å for Hg and 1.5 Å for Ge", "note": "The lattice lengths are the unstrained crystal's, and the bare levels the strained film's.", "hse06_gap_eV": 1.08, "r2scan_rvv10_gap_without_spin_orbit_coupling_eV": 0.31, "spin_orbit_coupling_included": true, "bare_ionisation_energy_eV": 5.53, "bare_electron_affinity_eV": 4.44}, "fit": "1 cell of Cu₂HgGeS₄(001) on 2 of SnF₄(001), with [100] along [110], in 33.0 Å² and 90 atoms; the film is strained by +4.7% and +4.7% in the plane and −6.6% along its normal", "values": {"valence_offset_eV": 5.05, "conduction_offset_eV": 0.59, "work_of_separation_J_per_m2": 0.39, "shortest_distance_across_A": 2.44, "interface_dipole_eV": -1.92, "alignment": "staggered (type II), with the lower conduction edge in SnF₄ and the higher valence edge in Cu₂HgGeS₄"}, "standard_errors": {"valence_offset_eV": 0.2, "conduction_offset_eV": 0.2, "interface_dipole_eV": 0.2}, "definitions": {"valence_offset_eV": "The film's valence edge less the substrate's.", "conduction_offset_eV": "The film's conduction edge less the substrate's.", "work_of_separation_J_per_m2": "The energy to part the interface into two relaxed slabs, with the film still strained.", "shortest_distance_across_A": "The shortest distance between an atom of the substrate and one of the film.", "interface_dipole_eV": "How far joining raises the film's levels against the substrate's, from where a common vacuum level puts them.", "standard_errors": "Rough allowances for tied endings, a field in a slab, charge in r²SCAN's bands or a semimetal's gap on the k-mesh. They aren't statistical, and leave out the method's own error."}, "search": ["the learned potential PET-MAD, with D3's dispersion, relaxed 32 placings, and has a work of separation of 0.53 J/m² for this one", "SnF₄ ends, before relaxing and in one cell of its face, in F, SnF₂ at 1.9 Å", "Cu₂HgGeS₄ ends, before relaxing and in one cell of its face, in Cu, S₂ at 1.2 Å, HgGe at 2.6 Å (the cut goes through a plane of Cu₂, and leaves it partly filled, with Cu)"], "other_endings": [], "bonding": "shortest distance across 2.44 Å (Cu–F, the film's atom first); contacts within 1.17 times their covalent radii and 0.7 Å of both atoms' shortest: none", "structure": {"cell_A": [[4.065, 4.065, 0.0], [-4.065, 4.065, 0.0], [0.0, 0.0, 57.6]], "symbols": "F Sn F F F F Sn F F F F Sn F F F F Sn F F F F Sn F F F F Sn F F F F Sn F F F F Sn F F F F Sn F F F F Sn F F F Cu S S Hg Ge S S Cu Cu S S Hg Ge S S Cu Cu S S Hg Ge S S Cu Cu S S Hg Ge S S Cu Cu S S Hg Ge S S Cu", "substrate_atoms": 50, "positions_from_the_learned_potential_A": [[4.05, 4.07, 7.26], [-0.0, 8.13, 9.14], [-0.0, 2.03, 9.13], [-2.04, 4.06, 9.13], [4.06, 4.07, 11.03], [2.03, 2.03, 11.16], [2.03, 2.03, 13.06], [-2.03, 4.06, 13.06], [0.0, 2.03, 13.06], [2.03, 2.03, 14.96], [0.0, 0.0, 14.96], [0.0, 0.0, 16.86], [0.0, 2.03, 16.86], [-2.03, 4.06, 16.86], [4.06, 4.06, 18.76], [2.03, 2.03, 18.76], [2.03, 2.03, 20.66], [-2.03, 4.06, 20.66], [0.0, 2.03, 20.66], [-2.02, 6.09, 22.58], [-0.03, 0.07, 22.59], [-4.05, 4.08, 24.47], [0.04, 2.04, 24.72], [-2.01, 4.05, 24.54], [0.13, 7.99, 26.38], [-0.01, 4.07, 7.26], [-0.0, 4.06, 9.14], [-0.0, 6.09, 9.13], [2.03, 4.06, 9.13], [-0.0, 4.07, 11.03], [2.03, 6.1, 11.16], [-2.03, 2.03, 13.06], [2.03, 4.06, 13.06], [0.0, 6.1, 13.06], [2.03, 6.1, 14.96], [0.0, 4.06, 14.96], [0.0, 4.06, 16.86], [0.0, 6.1, 16.86], [2.03, 4.06, 16.86], [-0.0, 4.06, 18.76], [-2.03, 2.03, 18.76], [-2.03, 2.03, 20.66], [2.03, 4.06, 20.66], [0.0, 6.1, 20.66], [-2.04, 2.04, 22.58], [0.05, 4.01, 22.59], [0.03, 4.08, 24.47], [-0.0, 6.11, 24.47], [2.05, 4.09, 24.68], [-0.08, 4.24, 26.37], [-2.02, 4.05, 50.34], [-0.07, 0.25, 50.26], [0.1, 3.8, 50.27], [0.03, 6.08, 49.02], [0.02, 2.02, 48.86], [-1.82, 2.03, 47.54], [1.86, 2.03, 47.54], [2.05, 4.06, 46.46], [-2.02, 4.06, 46.47], [0.02, 4.27, 45.37], [0.02, 7.91, 45.37], [0.02, 2.02, 44.02], [0.02, 6.09, 44.03], [-1.8, 6.1, 42.68], [1.84, 6.09, 42.68], [-2.02, 4.06, 41.59], [2.05, 4.06, 41.59], [0.02, 0.21, 40.49], [0.02, 3.85, 40.5], [0.02, 6.09, 39.15], [0.02, 2.03, 39.15], [-1.8, 2.03, 37.8], [1.84, 2.03, 37.81], [2.05, 4.06, 36.71], [-2.01, 4.06, 36.71], [0.02, 4.27, 35.62], [0.02, 7.91, 35.62], [0.02, 2.02, 34.27], [0.02, 6.09, 34.27], [-1.8, 6.1, 32.93], [1.84, 6.09, 32.93], [-2.02, 4.06, 31.83], [2.06, 4.07, 31.83], [0.02, 0.19, 30.77], [0.02, 3.86, 30.79], [0.02, 6.06, 29.22], [0.02, 2.03, 29.46], [-1.76, 1.95, 28.09], [1.8, 2.16, 28.09], [-2.01, 4.09, 27.82]], "relaxed_positions_A": [[4.05, 4.07, 7.26], [-0.0, 8.13, 9.14], [-0.0, 2.03, 9.13], [-2.04, 4.06, 9.13], [4.06, 4.07, 11.03], [2.03, 2.03, 11.16], [2.03, 2.03, 13.06], [-2.03, 4.06, 13.06], [0.0, 2.03, 13.06], [2.03, 2.03, 14.96], [0.0, 0.0, 14.96], [0.0, 0.0, 16.86], [0.0, 2.03, 16.86], [-2.03, 4.06, 16.86], [4.06, 4.06, 18.76], [2.03, 2.03, 18.76], [2.03, 2.03, 20.66], [-2.03, 4.06, 20.66], [0.0, 2.03, 20.66], [-2.02, 6.09, 22.56], [-0.03, 0.07, 22.58], [-4.05, 4.07, 24.47], [0.02, 2.04, 24.68], [-2.02, 4.06, 24.51], [0.11, 7.95, 26.37], [-0.01, 4.07, 7.26], [-0.0, 4.06, 9.14], [-0.0, 6.09, 9.13], [2.03, 4.06, 9.13], [-0.0, 4.07, 11.03], [2.03, 6.1, 11.16], [-2.03, 2.03, 13.06], [2.03, 4.06, 13.06], [0.0, 6.1, 13.06], [2.03, 6.1, 14.96], [0.0, 4.06, 14.96], [0.0, 4.06, 16.86], [0.0, 6.1, 16.86], [2.03, 4.06, 16.86], [0.0, 4.06, 18.76], [-2.03, 2.03, 18.76], [-2.03, 2.03, 20.66], [2.03, 4.06, 20.66], [0.0, 6.1, 20.66], [-2.04, 2.04, 22.56], [0.04, 4.0, 22.58], [0.02, 4.07, 24.47], [0.0, 6.1, 24.43], [2.05, 4.08, 24.63], [-0.08, 4.25, 26.37], [-2.02, 4.06, 50.34], [-0.07, 0.25, 50.26], [0.09, 3.8, 50.27], [0.02, 6.09, 49.02], [0.01, 2.03, 48.87], [-1.82, 2.03, 47.54], [1.85, 2.04, 47.55], [2.05, 4.06, 46.46], [-2.02, 4.07, 46.47], [0.01, 4.27, 45.37], [0.02, 7.91, 45.37], [0.02, 2.03, 44.03], [0.02, 6.09, 44.03], [-1.8, 6.1, 42.68], [1.84, 6.1, 42.68], [-2.02, 4.06, 41.59], [2.05, 4.07, 41.59], [0.01, 0.21, 40.49], [0.02, 3.85, 40.5], [0.02, 6.09, 39.15], [0.02, 2.03, 39.15], [-1.8, 2.03, 37.8], [1.84, 2.03, 37.81], [2.05, 4.06, 36.71], [-2.02, 4.07, 36.71], [0.01, 4.27, 35.62], [0.02, 7.91, 35.62], [0.02, 2.03, 34.27], [0.02, 6.09, 34.27], [-1.8, 6.1, 32.93], [1.84, 6.1, 32.93], [-2.02, 4.06, 31.81], [2.05, 4.07, 31.82], [0.01, 0.2, 30.75], [0.02, 3.86, 30.75], [0.02, 6.09, 29.22], [0.02, 2.03, 29.42], [-1.76, 1.94, 28.04], [1.8, 2.14, 28.04], [-2.01, 4.07, 27.84]], "largest_force_eV_per_A": 0.021}, "notes_on_the_results": {"known_limit": "Our DFT code often warns that a k-mesh, which is shifted off Γ, lacks the crystal's symmetry. For 107 bulk crystals with that warning, the HSE06 gaps were within 0.1 eV of VASP's. Its effect on the slabs is untested. ", "warnings": ["Cu₂HgGeS₄'s bare levels, and so the dipole, are those of its partly filled plane, and may be far from a real surface's. So may the line-up, where the crystals hardly bond.", "In r²SCAN's narrower gaps the two crystals' bands overlap, so charge that passes between them may make the offsets too small."]}, "run_times": ["structure search with the learned potential PET-MAD and D3 (90 atoms): 208 s on 16 vCPUs (AMD EPYC).", "r²SCAN+rVV10 potentials and edges of a bulk crystal in our DFT code, 2 runs (5 to 8 atoms): 5 to 6 s each on 16 vCPUs (AMD EPYC).", "HSE06 band edges of a bulk crystal in our DFT code, 2 runs (5 to 8 atoms): 6 to 14 s each on 16 vCPUs (AMD EPYC).", "r²SCAN+rVV10 relaxation of a slab in our DFT code, 3 runs (40 to 90 atoms): 36 to 279 s each on 16 vCPUs (AMD EPYC).", "r²SCAN+rVV10 single point of a slab in our DFT code, 3 runs (40 to 90 atoms): 21 to 151 s each on 16 vCPUs (AMD EPYC, Intel Xeon)."]}